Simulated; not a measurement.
{"material": "F-43m ScPtSb(110) on F-43m ZnSe(110)", "family": "junctions of semiconductors and insulators", "design": {"substrate": "ZnSe", "film": "ScPtSb", "fit": 1}, "method": "One abrupt interface between two stoichiometric slabs in vacuum, at 0 K, with the film strained to the substrate. Indices are on the axes of each space group's standard setting. Each crystal was relaxed beforehand in r²SCAN+rVV10 in VASP. The learned potential PET-MAD ranked its faces and endings, and with D3 chose the arrangement, and but for magnetic metals and some other magnets set the film's thinning and inner displacements and each slab's far face, which DFT holds as they are. r²SCAN+rVV10 in our DFT code (PAW, 480 eV, dipole correction) relaxed up to 6 Å on each side of the interface, and the same atoms of each slab alone, for up to three pairs of endings. The values are those of the pair with the highest work of separation less the cost of its two cuts, which is the potential's less what the bare slabs gain in DFT. Band edges are those of the unstrained bulk crystals in HSE06, plus any spin–orbit shift from r²SCAN in VASP, lined up by the atoms' potentials in each slab's middle, and followed to the interface along any field there.", "check_against_measurements": {"summary": "The valence offsets were compared with published measurements on 103 pairs, whatever face was measured, and the conduction offsets on 40, many of them derived from measured gaps. They were 0.91 and 0.93 eV off (root mean square). Half of the valence offsets were within 0.38 eV, but 19 missed by over 1 eV, and the worst by 3.9 eV. Sorted afterwards, those with a face that is said to be made neutral by a partly filled plane, or with a warning of a field, did no better than predicting no change, and those with a gap of over 6 eV were about 1.2 eV off. The work and the dipole are unchecked. About a fifth of the library was added after this comparison: most of its magnets, ordered alloys and semimetals, every crystal of over 24 atoms, and those with Pr, Nd or a noble gas.", "properties": {"valence offset": {"bar": "missed, with a mean error in a change of 0.92 eV, against a bar of 0.35 and 1.76 for predicting no change", "least_change_taken_as_resolved": "0.95 eV"}, "conduction offset": {"bar": "missed, with a mean error in a change of 0.70 eV, against a bar of 0.35 and 1.42 for predicting no change", "least_change_taken_as_resolved": "0.95 eV"}}}, "known_limit": "Our DFT code often warns that a k-mesh, which is shifted off Γ, lacks the crystal's symmetry. For 107 bulk crystals with that warning, the HSE06 gaps were within 0.1 eV of VASP's. Its effect on the slabs is untested.", "warnings": ["Nothing tests how far the two crystals would react in time, or whether this interface could be grown. Other faces, endings or oxygen contents can give very different values."], "caution": "Some of these results are doubtful; see the notes after them.", "substrate": {"formula": "ZnSe", "space_group": "F-43m", "lattice_lengths_A": [5.645, 5.645, 5.645], "face": "(110)", "cells_in_the_ending": 1, "outer_planes_before_relaxing": "ZnSe, ZnSe at 2.0 Å", "on_the_relaxed_bare_face": "each element's outermost atom lies at a depth of 0.0 Å for Se and 0.6 Å for Zn", "hse06_gap_eV": 2.34, "r2scan_rvv10_gap_without_spin_orbit_coupling_eV": 1.87, "spin_orbit_coupling_included": true, "bare_ionisation_energy_eV": 6.18, "bare_electron_affinity_eV": 3.84}, "film": {"formula": "ScPtSb", "space_group": "F-43m", "lattice_lengths_A": [6.338, 6.338, 6.338], "face": "(110)", "cells_in_the_ending": 1, "outer_planes_before_relaxing": "ScPtSb, ScPtSb at 2.2 Å", "on_the_relaxed_bare_face": "each element's outermost atom lies at a depth of 0.0 Å for Sb, 0.3 Å for Sc and 0.4 Å for Pt", "note": "The lattice lengths are the unstrained crystal's, and the bare levels the strained film's.", "hse06_gap_eV": 0.78, "r2scan_rvv10_gap_without_spin_orbit_coupling_eV": 0.75, "spin_orbit_coupling_included": true, "bare_ionisation_energy_eV": 4.08, "bare_electron_affinity_eV": 3.3}, "fit": "3 cells of ScPtSb(110) on 4 of ZnSe(110), with [1-1-2] along [1-10], in 90.1 Å² and 170 atoms; the film is strained by +2.8% and +2.8% in the plane and −2.1% along its normal", "values": {"valence_offset_eV": 1.69, "conduction_offset_eV": 0.13, "work_of_separation_J_per_m2": 0.93, "shortest_distance_across_A": 2.43, "interface_dipole_eV": -0.4, "alignment": "between types I and II, as the two conduction edges are nearly level"}, "standard_errors": {}, "definitions": {"valence_offset_eV": "The film's valence edge less the substrate's.", "conduction_offset_eV": "The film's conduction edge less the substrate's.", "work_of_separation_J_per_m2": "The energy to part the interface into two relaxed slabs, with the film still strained.", "shortest_distance_across_A": "The shortest distance between an atom of the substrate and one of the film.", "interface_dipole_eV": "How far joining raises the film's levels against the substrate's, from where a common vacuum level puts them."}, "search": ["the learned potential PET-MAD, with D3's dispersion, relaxed 32 placings, and has a work of separation of 0.97 J/m² for this one", "ZnSe ends, before relaxing and in one cell of its face, in ZnSe, ZnSe at 2.0 Å", "ScPtSb ends, before relaxing and in one cell of its face, in ScPtSb, ScPtSb at 2.2 Å"], "other_endings": [], "bonding": "shortest distance across 2.43 Å (Pt–Zn, the film's atom first); contacts within 1.17 times their covalent radii and 0.7 Å of both atoms' shortest: Pt–Zn 2.2 per nm² at 2.43–2.56 Å, Sc–Se 3.3 per nm² at 2.65–2.74 Å, Sb–Zn 2.2 per nm² at 2.68–2.77 Å, Pt–Se 1.1 per nm² at 2.71 Å, Sb–Se 1.1 per nm² at 2.71 Å, Sc–Zn 3.3 per nm² at 2.94–3.18 Å", "structure": {"cell_A": [[7.983, 0.0, 0.0], [0.0, 11.289, 0.0], [0.0, 0.0, 53.76]], "symbols": "Zn Se Zn Se Zn Se Zn Se Zn Se Zn Se Zn Se Zn Se Zn Se Zn Se Zn Se Zn Se Zn Se Zn Se Zn Se Zn Se Zn Se Zn Se Zn Se Zn Se Zn Se Zn Se Zn Se Zn Se Zn Se Zn Se Zn Se Zn Se Zn Se Zn Se Zn Se Zn Se Zn Se Zn Se Zn Se Zn Se Zn Se Zn Se Zn Se Zn Se Sc Pt Sb Sc Pt Sb Sc Pt Sb Sc Pt Sb Sc Pt Sb Sc Pt Sb Sc Pt Sb Sc Pt Sb Sc Pt Sb Sc Pt Sb Sc Pt Sb Sc Pt Sb Sc Pt Sb Sc Pt Sb Sc Pt Sb Sc Pt Sb Sc Pt Sb Sc Pt Sb Sc Pt Sb Sc Pt Sb Sc Pt Sb Sc Pt Sb Sc Pt Sb Sc Pt Sb Sc Pt Sb Sc Pt Sb Sc Pt Sb Sc Pt Sb Sc Pt Sb Sc Pt Sb", "substrate_atoms": 80, "positions_from_the_learned_potential_A": [[1.99, 3.24, 7.37], [3.99, 4.36, 6.73], [0.0, 11.28, 8.8], [2.0, 1.41, 8.9], [2.0, 2.83, 10.9], [0.0, 4.25, 10.86], [0.0, 0.0, 12.87], [2.0, 1.41, 12.87], [2.0, 2.82, 14.87], [0.0, 4.23, 14.87], [0.0, 0.0, 16.86], [2.0, 1.41, 16.86], [2.0, 2.82, 18.86], [0.0, 4.23, 18.86], [7.94, 0.14, 20.75], [2.03, 1.4, 20.87], [2.02, 2.65, 22.96], [0.08, 4.14, 22.92], [7.55, 9.93, 24.97], [1.95, 1.1, 24.97], [1.99, 8.88, 7.37], [3.99, 10.0, 6.73], [0.0, 5.63, 8.8], [2.0, 7.05, 8.9], [2.0, 8.48, 10.9], [0.0, 9.9, 10.86], [0.0, 5.64, 12.87], [2.0, 7.06, 12.87], [2.0, 8.47, 14.87], [0.0, 9.88, 14.87], [0.0, 5.64, 16.86], [2.0, 7.06, 16.86], [2.0, 8.47, 18.86], [0.0, 9.88, 18.86], [0.02, 5.57, 20.88], [1.99, 7.02, 20.8], [2.04, 8.59, 22.63], [7.96, 9.9, 22.64], [0.35, 5.72, 24.73], [1.93, 7.56, 24.72], [5.98, 3.24, 7.37], [7.98, 4.36, 6.73], [3.99, 11.28, 8.8], [5.99, 1.41, 8.9], [5.99, 2.83, 10.9], [3.99, 4.25, 10.86], [3.99, 0.0, 12.87], [5.99, 1.41, 12.87], [5.99, 2.82, 14.87], [3.99, 4.23, 14.87], [3.99, 0.0, 16.86], [5.99, 1.41, 16.86], [5.99, 2.82, 18.86], [3.99, 4.23, 18.86], [4.04, 0.02, 20.83], [5.96, 1.53, 20.95], [5.95, 2.96, 22.98], [3.88, 4.27, 22.99], [4.03, 10.97, 25.04], [5.5, 1.79, 25.19], [5.98, 8.88, 7.37], [7.98, 10.0, 6.73], [3.99, 5.63, 8.8], [5.99, 7.05, 8.9], [5.99, 8.48, 10.9], [3.99, 9.9, 10.86], [3.99, 5.64, 12.87], [5.99, 7.06, 12.87], [5.99, 8.47, 14.87], [3.99, 9.88, 14.87], [3.99, 5.64, 16.86], [5.99, 7.06, 16.86], [5.99, 8.47, 18.86], [3.99, 9.88, 18.86], [3.95, 5.57, 20.88], [5.98, 6.93, 20.78], [6.03, 8.42, 22.65], [4.1, 9.91, 22.83], [3.79, 5.99, 24.78], [6.14, 6.88, 24.59], [5.45, 10.86, 46.73], [2.83, 9.89, 46.66], [2.86, 1.4, 47.03], [1.52, 10.81, 44.69], [6.86, 9.86, 44.67], [4.26, 8.87, 44.66], [5.53, 10.79, 42.48], [2.89, 9.84, 42.48], [2.92, 1.36, 42.48], [1.54, 10.79, 40.29], [6.88, 9.84, 40.29], [4.25, 8.88, 40.28], [5.53, 10.79, 38.09], [2.89, 9.84, 38.09], [2.92, 1.36, 38.09], [1.54, 10.79, 35.9], [6.88, 9.84, 35.9], [4.25, 8.88, 35.9], [5.53, 10.79, 33.7], [2.89, 9.84, 33.7], [2.92, 1.36, 33.7], [1.54, 10.8, 31.54], [6.87, 9.84, 31.55], [4.24, 8.87, 31.52], [5.5, 10.8, 29.41], [2.88, 9.84, 29.34], [2.9, 1.34, 29.35], [1.61, 10.72, 27.08], [6.97, 9.88, 27.32], [4.3, 9.09, 27.09], [0.12, 3.34, 46.73], [5.49, 2.36, 46.66], [5.53, 5.16, 47.03], [4.18, 3.29, 44.69], [1.54, 2.33, 44.67], [6.92, 1.35, 44.66], [0.21, 3.27, 42.48], [5.55, 2.32, 42.48], [5.58, 5.12, 42.48], [4.2, 3.27, 40.29], [1.56, 2.32, 40.29], [6.91, 1.36, 40.28], [0.21, 3.27, 38.09], [5.55, 2.32, 38.09], [5.58, 5.12, 38.09], [4.2, 3.27, 35.9], [1.56, 2.32, 35.9], [6.91, 1.36, 35.9], [0.21, 3.27, 33.7], [5.55, 2.32, 33.7], [5.58, 5.12, 33.7], [4.19, 3.28, 31.53], [1.55, 2.33, 31.53], [6.9, 1.36, 31.5], [0.21, 3.31, 29.36], [5.5, 2.34, 29.29], [5.61, 5.12, 29.33], [4.11, 3.21, 27.11], [1.53, 2.25, 27.27], [7.01, 1.26, 27.33], [2.78, 7.1, 46.73], [0.17, 6.12, 46.66], [0.2, 8.92, 47.03], [6.84, 7.05, 44.69], [4.2, 6.09, 44.67], [1.6, 5.11, 44.66], [2.87, 7.03, 42.48], [0.23, 6.08, 42.48], [0.26, 8.88, 42.48], [6.86, 7.03, 40.29], [4.22, 6.08, 40.29], [1.59, 5.12, 40.28], [2.87, 7.03, 38.09], [0.23, 6.08, 38.09], [0.26, 8.88, 38.09], [6.86, 7.03, 35.9], [4.22, 6.08, 35.9], [1.59, 5.12, 35.9], [2.87, 7.03, 33.7], [0.23, 6.08, 33.7], [0.26, 8.88, 33.7], [6.86, 7.03, 31.52], [4.21, 6.08, 31.5], [1.58, 5.13, 31.5], [2.84, 7.04, 29.28], [0.21, 6.1, 29.28], [0.28, 8.87, 29.37], [6.72, 7.17, 27.13], [4.15, 5.96, 27.29], [1.48, 4.99, 27.07]], "relaxed_positions_A": [[1.99, 3.24, 7.37], [3.99, 4.36, 6.73], [0.0, 11.28, 8.8], [2.0, 1.41, 8.9], [2.0, 2.83, 10.9], [0.0, 4.25, 10.86], [0.0, 0.0, 12.87], [2.0, 1.41, 12.87], [2.0, 2.82, 14.87], [0.0, 4.23, 14.87], [0.0, 0.0, 16.86], [2.0, 1.41, 16.86], [2.0, 2.82, 18.86], [0.0, 4.23, 18.86], [7.9, 0.13, 20.77], [2.0, 1.38, 20.85], [1.97, 2.59, 22.96], [0.05, 4.11, 22.92], [7.76, 10.03, 24.99], [1.88, 1.04, 24.92], [1.99, 8.88, 7.37], [3.99, 10.0, 6.73], [0.0, 5.63, 8.8], [2.0, 7.05, 8.9], [2.0, 8.48, 10.9], [0.0, 9.9, 10.86], [0.0, 5.64, 12.87], [2.0, 7.06, 12.87], [2.0, 8.47, 14.87], [0.0, 9.88, 14.87], [0.0, 5.64, 16.86], [2.0, 7.06, 16.86], [2.0, 8.47, 18.86], [0.0, 9.88, 18.86], [-0.0, 5.56, 20.91], [1.97, 7.01, 20.79], [1.97, 8.62, 22.59], [7.85, 9.85, 22.62], [0.3, 5.66, 24.76], [1.8, 7.58, 24.69], [5.98, 3.24, 7.37], [7.98, 4.36, 6.73], [3.99, 11.28, 8.8], [5.99, 1.41, 8.9], [5.99, 2.83, 10.9], [3.99, 4.25, 10.86], [3.99, 0.0, 12.87], [5.99, 1.41, 12.87], [5.99, 2.82, 14.87], [3.99, 4.23, 14.87], [3.99, 0.0, 16.86], [5.99, 1.41, 16.86], [5.99, 2.82, 18.86], [3.99, 4.23, 18.86], [4.04, 0.02, 20.85], [5.94, 1.54, 20.95], [5.9, 2.95, 23.03], [3.81, 4.24, 22.97], [3.97, 10.96, 25.05], [5.43, 1.81, 25.21], [5.98, 8.88, 7.37], [7.98, 10.0, 6.73], [3.99, 5.63, 8.8], [5.99, 7.05, 8.9], [5.99, 8.48, 10.9], [3.99, 9.9, 10.86], [3.99, 5.64, 12.87], [5.99, 7.06, 12.87], [5.99, 8.47, 14.87], [3.99, 9.88, 14.87], [3.99, 5.64, 16.86], [5.99, 7.06, 16.86], [5.99, 8.47, 18.86], [3.99, 9.88, 18.86], [3.93, 5.57, 20.89], [5.95, 6.93, 20.8], [5.94, 8.33, 22.77], [4.06, 9.88, 22.83], [3.58, 5.97, 24.74], [6.0, 6.72, 24.7], [5.49, 10.91, 46.73], [2.88, 9.94, 46.66], [2.91, 1.45, 47.02], [1.57, 10.86, 44.69], [6.91, 9.91, 44.67], [4.31, 8.92, 44.66], [5.58, 10.84, 42.48], [2.94, 9.89, 42.48], [2.97, 1.4, 42.48], [1.59, 10.84, 40.28], [6.93, 9.89, 40.28], [4.3, 8.93, 40.28], [5.58, 10.84, 38.09], [2.94, 9.89, 38.09], [2.97, 1.4, 38.09], [1.59, 10.84, 35.9], [6.93, 9.89, 35.9], [4.3, 8.93, 35.9], [5.58, 10.84, 33.7], [2.94, 9.89, 33.7], [2.97, 1.4, 33.7], [1.59, 10.84, 31.53], [6.93, 9.88, 31.55], [4.29, 8.91, 31.52], [5.55, 10.85, 29.4], [2.94, 9.88, 29.36], [2.97, 1.38, 29.37], [1.65, 10.79, 27.13], [7.04, 9.94, 27.31], [4.36, 9.14, 27.09], [0.17, 3.38, 46.73], [5.54, 2.41, 46.66], [5.57, 5.21, 47.02], [4.23, 3.34, 44.69], [1.59, 2.38, 44.67], [6.97, 1.4, 44.66], [0.26, 3.32, 42.48], [5.6, 2.37, 42.48], [5.63, 5.17, 42.48], [4.25, 3.32, 40.28], [1.61, 2.37, 40.28], [6.96, 1.4, 40.28], [0.26, 3.32, 38.09], [5.6, 2.37, 38.09], [5.63, 5.17, 38.09], [4.25, 3.32, 35.9], [1.61, 2.37, 35.9], [6.96, 1.4, 35.9], [0.26, 3.32, 33.7], [5.6, 2.37, 33.7], [5.63, 5.17, 33.7], [4.24, 3.33, 31.52], [1.61, 2.37, 31.53], [6.95, 1.41, 31.52], [0.27, 3.35, 29.35], [5.57, 2.39, 29.31], [5.66, 5.17, 29.28], [4.16, 3.29, 27.14], [1.61, 2.3, 27.3], [7.06, 1.32, 27.33], [2.83, 7.15, 46.73], [0.22, 6.17, 46.66], [0.25, 8.97, 47.02], [6.89, 7.1, 44.69], [4.25, 6.14, 44.67], [1.65, 5.16, 44.66], [2.92, 7.08, 42.48], [0.28, 6.13, 42.48], [0.31, 8.93, 42.48], [6.91, 7.08, 40.28], [4.27, 6.13, 40.28], [1.64, 5.17, 40.28], [2.92, 7.08, 38.09], [0.28, 6.13, 38.09], [0.31, 8.93, 38.09], [6.91, 7.08, 35.9], [4.27, 6.13, 35.9], [1.64, 5.17, 35.9], [2.92, 7.08, 33.7], [0.28, 6.13, 33.7], [0.31, 8.93, 33.7], [6.92, 7.08, 31.5], [4.27, 6.12, 31.48], [1.64, 5.19, 31.5], [2.93, 7.08, 29.22], [0.29, 6.16, 29.29], [0.34, 8.94, 29.39], [6.91, 7.29, 27.12], [4.27, 6.08, 27.21], [1.53, 5.02, 27.05]], "largest_force_eV_per_A": 0.03}, "notes_on_the_results": {"warnings": ["In the slab of ScPtSb, the elements' potentials have shifted from the bulk's by amounts that differ by 0.27 eV, and their mean places its edges.", "The joined cell has rearranged, moving an atom of Zn in ZnSe by 1.3 Å, and another search could end elsewhere."]}, "run_times": ["structure search with the learned potential PET-MAD and D3 (170 atoms): 317 s on 16 vCPUs (AMD EPYC).", "r²SCAN+rVV10 potentials and edges of a bulk crystal in our DFT code, 2 runs (2 to 3 atoms): 5 s each on 16 vCPUs (AMD EPYC, Intel Xeon).", "HSE06 band edges of a bulk crystal in our DFT code, 2 runs (2 to 3 atoms): 6 to 10 s each on 16 vCPUs (AMD EPYC).", "r²SCAN+rVV10 relaxation of a slab in our DFT code, 3 runs (80 to 170 atoms): 51 to 736 s each on 16 vCPUs (AMD EPYC, Intel Xeon).", "r²SCAN+rVV10 single point of a slab in our DFT code, 3 runs (80 to 170 atoms): 42 to 511 s each on 16 vCPUs (AMD EPYC, Intel Xeon)."]}